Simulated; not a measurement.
{"formula": "InSe2O5F", "space_group": "C222_1", "property": "Bader charges", "method": {"name": "r²SCAN, with Bader's analysis of the density", "program": "our DFT code", "known_error": "In our tests on over 100 crystals, our DFT code's and VASP's mean charges of an element differed by 0.01 e in the median, and by about 0.3 e at most, in perchlorates, where our DFT code's match a calculation with all the electrons."}, "notes": ["Sites are numbered by element in the order of the structure's list, and are given only where an element's atoms differ by 0.05 e or more.", "A Bader charge is not an oxidation state: in a salt it's usually smaller, and in an alloy it also counts how the atoms share the space.", "Our own script averages the atoms' charges, and gives any maximum of the density on a bond between two like atoms of a non-metal or metalloid to those atoms.", "The remaining notes are on the crystal's structure and ground state.", "The gap in r²SCAN is typically 20 to 30% too narrow, by our tests."], "values": {"mean_charges_e": {"In": 2.13, "Se": 2.14, "O": -1.13, "F": -0.77}, "charges_of_unlike_sites_e": {"O1": -1.13, "O2": -1.16, "O3": -1.07, "O4": -1.15, "O5": -1.14}, "mean_basin_volumes_Å3": {"In": 11.6, "Se": 15.5, "O": 14.8, "F": 15.9}}, "structure": {"cell": {"a": 7.195, "b": 11.525, "c": 12.822}, "sites": [["In", "8c", 0.1434, 0.1046, 0.3779], ["Se", "8c", 0.0697, 0.2541, 0.6042], ["Se", "8c", 0.2047, 0.4665, 0.3496], ["O", "8c", 0.0169, 0.228, 0.4786], ["O", "8c", 0.0684, 0.0248, 0.8781], ["O", "8c", 0.1285, 0.4044, 0.5795], ["O", "8c", 0.1412, 0.2719, 0.8428], ["O", "8c", 0.1942, 0.4973, 0.2227], ["F", "4a", 0.7481, 0, 0], ["F", "4b", 0, 0.1816, 0.25]], "relaxed_in": "r²SCAN", "starting_structure": "a guess, made by putting other elements into another crystal's structure, and relaxing or resizing it with learned potentials"}, "ground_state": {"method": "r²SCAN", "program": "our DFT code", "energy_above_hull_meV_per_atom": 0, "magnetic_order": "none"}, "run_times": {"this_property": ["Our DFT code, r²SCAN single point with Bader charges (36 atoms, 96 k-points): 28 s on 16 vCPUs (AMD EPYC)."]}}